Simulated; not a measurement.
{"subject": "Diffusion of O along the coincidence interface of Rh(111) with Al-terminated α-Al2O3(0001)", "series": ["Solutes and the host's own atoms diffusing along the coincidence interface of Rh(111) with Al-terminated α-Al2O3(0001), in which the moving element changes", "Diffusion of O along interfaces of Rh (fcc), in which the liner or cap changes"], "method": "Plane-wave PAW r²SCAN, at a cutoff of 540 eV, with no spin–orbit coupling, zero-point energy, tunnelling or entropy. The periodic cell has 164 sites and one defect, 9.3 Å from its images. Its size is fixed, as are the atoms at its second interface, 15.2 Å away through the Rh and 9.7 Å on the other side. The perfect crystal's cell has 108 sites, and meshes that are about as dense. A learned potential proposed the defect's forms and the hops between them, some of several atoms at once, from 4.5 Å into the Rh, where heights are negative, to 1.0 Å beyond the interface. The guest wasn't tried on the sites of the Al2O3 or inside that, where it may lie lower. An optimiser of ours then relaxed on r²SCAN's forces the forms that might be lowest, and the forms and saddles of the lowest routes, aiming at 0.03 eV/Å, on 6 k-points and with a Gaussian smearing of 0.25 eV. Those runs had no spin. Hops in which atoms pass from site to site in a ring round the cell were left out. Each relaxed hop was traced from end to end, in steps that move no atom by more than about 1 Å, so a short one may have no points but its ends and its top. No frequencies were calculated. Each energy is a single point on 33 k-points, with a search for lower electronic states, extrapolated from a smearing of 0.15 eV. There the program solves a few k-points and interpolates to the rest, and the search's trials take a coarser mesh. The other methods are such single points on r²SCAN's deciding structures, on 33 k-points, scaled to their own volume of Rh: PBEsol (510 eV, lengths × 0.9943) and RPBE (510 eV, lengths × 1.0142). Lengths, charges and moments are r²SCAN's. A route is a chain of hops that carries O on without end, at least partly along the named direction, and its migration barrier is its highest point over that defect's lowest form. Each activation energy counts from the lowest state in its own cell, so where the interface binds the mover it can have a higher one than the crystal and still carry more. An activation energy adds the cost of forming that defect from the lowest state of O in the same cell, with the host's atoms taken from or given to the perfect crystal. O was made to travel only as an interstitial.", "known_errors": "In random cases without a gap, a second search, twice as hard and on another potential, changed the easiest direction's value by 0.03 eV on average (2% of the mean value), and by over 0.1 eV in 4 of 32, and the other direction's by 0.02 eV on average (1% of the mean value), and by over 0.1 eV in 3 of 32. In tests, mostly of metals' grain boundaries, a new search in a cell of about twice the area changed the easiest direction's value by 0.15 eV on average (8% of the mean value), and by over 0.1 eV in 7 of 12, and the other direction's by 0.13 eV on average (6% of the mean value), and by over 0.1 eV in 3 of 11. One ordered boundary or interface at 0 K isn't a real one, which is more disordered and has many routes.", "lab_check": "This sort missed its lab check, of activation energies along wires' interfaces. Differences between liners or caps were off by 0.39 eV, or 128% of their measured size. Real liners and caps are often amorphous, and ours are crystals.", "clean_interface": {"method": "r²SCAN", "surface_cells_of_wire_and_partner": [3, 1], "angle_between_their_shortest_lattice_vectors_deg": 30.0, "wire_strain_percent": 0, "partner_principal_strains_percent": [-2.2, -2.2], "wire_thickness_A": 15.2, "partner_thickness_A": 9.7, "wire_atoms_in_a_full_layer": 12, "wire_atoms_added_at_the_interface": 0, "wires_outer_layers": [{"atoms": 12, "spacing_from_the_partners_first_layer_A": 1.94}], "pairs_across_the_interface": {"Rh-Al": {"shortest_A": 2.54, "within_3.16_A": {"pairs_per_nm2": 16.0, "mean_A": 2.54}}, "Rh-O": {"shortest_A": 2.33, "within_2.5_A": {"pairs_per_nm2": 16.0, "mean_A": 2.33}}}, "work_of_separation_J_m2": 1.43, "work_of_parting_one_layer_within_the_wire_J_m2": 4.7, "found_by": "learned potentials' searches over translations and the number of the wire's atoms, with the lowest forms relaxed in r²SCAN. The orientation and termination were chosen, and the interface was kept sharp.", "works_between_the_materials": "They're of this form in a slab with the oxide's far face bare, since a second interface raises them."}, "doubts": ["Some of these results are doubtful; see the notes after them."], "in_the_perfect_crystal": [{"defect": "O on a site", "searched": {"PET-MAD": {"starts": 5, "forms": 1}, "r²SCAN": {"forms": 1}}, "forms": [{"form": "A", "O": {"neighbours_A": {"Rh": [1.97, 1.97, 1.97]}, "next_atom_beyond_those_A": 2.9, "Voronoi_volume_A3": 12.9, "from_the_nearest_Rh_site_A": 1.05, "Bader_charge_e": -0.8}, "over_the_lowest_form_eV": {"r²SCAN": 0.0}}], "lowest_form_over_the_lowest_state_of_O_here_eV": {"r²SCAN": 0.28, "PBEsol": 0.25, "RPBE": 0.17}}, {"defect": "O as an interstitial", "searched": {"PET-MAD": {"starts": 23, "forms": 2, "paths": 8}, "r²SCAN": {"forms": 2, "paths": 1}}, "forms": [{"form": "A", "O": {"neighbours_A": {"Rh": [1.91, 1.91, 1.91, 1.91]}, "next_atom_beyond_those_A": 3.17, "Voronoi_volume_A3": 10.2, "Bader_charge_e": -0.87}, "over_the_lowest_form_eV": {"r²SCAN": 0.0}}, {"form": "B", "O": {"neighbours_A": {"Rh": [2.05, 2.05, 2.05, 2.05, 2.05, 2.05]}, "next_atom_beyond_those_A": 3.33, "Voronoi_volume_A3": 8.6, "Bader_charge_e": -0.92}, "over_the_lowest_form_eV": {"r²SCAN": 0.99}}], "lowest_form_over_the_lowest_state_of_O_here_eV": {"r²SCAN": 0.0, "PBEsol": 0.0, "RPBE": 0.0}, "main_hops": [{"hop": 1, "between_forms": ["A", "B"], "atoms_that_move_A": [["O", 1.64]], "O_at_the_top": {"neighbours_A": {"Rh": [1.88, 1.88, 1.88]}, "next_atom_beyond_those_A": 2.52, "Voronoi_volume_A3": 9.6, "Bader_charge_e": -0.89}, "top_over_its_two_ends_eV": {"r²SCAN": [1.53, 0.53]}, "top_over_the_lowest_form_eV": {"r²SCAN": 1.53}}], "lowest_route_in_any_direction": {"hops_in_a_repeat": 2, "repeat_A": 2.69, "highest_hop": 1, "migration_barrier_eV": {"r²SCAN": 1.53, "PBEsol": 1.48, "RPBE": 1.33}}}], "at_the_interface": [{"defect": "O on a site", "searched": {"PET-MAD": {"starts": 20, "forms": 6}, "r²SCAN": {"forms": 2}}, "forms": [{"form": "A", "O": {"height_A": -0.77, "neighbours_A": {"Al": [1.78], "Rh": [2.03, 2.03]}, "next_atom_beyond_those_A": 2.45, "Voronoi_volume_A3": 12.5, "from_the_nearest_Rh_site_A": 1.24, "Bader_charge_e": -1.16, "moment_muB": 0.0}, "over_the_lowest_form_eV": {"r²SCAN": 0.0}}]}, {"defect": "O as an interstitial", "searched": {"PET-MAD": {"starts": 67, "forms": 31, "paths": 1260}, "r²SCAN": {"forms": 17, "paths": 10, "further_tops_looked_at": 21}}, "forms": [{"form": "A", "O": {"height_A": -0.42, "neighbours_A": {"Al": [1.89], "Rh": [1.9, 1.92, 1.93]}, "next_atom_beyond_those_A": 2.46, "Voronoi_volume_A3": 9.4, "Bader_charge_e": -1.04, "moment_muB": 0.0}, "atoms_between_sites": ["Al", "O"], "host_atoms_well_off_their_sites": 1, "over_the_lowest_form_eV": {"r²SCAN": 0.0}}, {"form": "B", "O": {"height_A": -0.46, "neighbours_A": {"Al": [1.77], "Rh": [1.92, 1.93, 1.93]}, "next_atom_beyond_those_A": 2.54, "Voronoi_volume_A3": 9.6, "Bader_charge_e": -1.12, "moment_muB": 0.0}, "atoms_between_sites": ["Al", "O"], "host_atoms_well_off_their_sites": 1, "over_the_lowest_form_eV": {"r²SCAN": 0.09}}, {"form": "C", "O": {"height_A": -0.37, "neighbours_A": {"Al": [1.91], "Rh": [1.92, 1.93, 1.94]}, "next_atom_beyond_those_A": 2.45, "Voronoi_volume_A3": 9.6, "Bader_charge_e": -1.02, "moment_muB": 0.0}, "atoms_between_sites": ["Al", "O"], "host_atoms_well_off_their_sites": 1, "over_the_lowest_form_eV": {"r²SCAN": 0.11}}, {"form": "D", "O": {"height_A": -0.35, "neighbours_A": {"Al": [1.84], "Rh": [1.92, 1.92, 1.92]}, "next_atom_beyond_those_A": 2.47, "Voronoi_volume_A3": 9.5, "Bader_charge_e": -1.05, "moment_muB": 0.0}}, {"form": "E", "O": {"height_A": -0.29, "neighbours_A": {"Rh": [1.87, 1.88, 1.91]}, "next_atom_beyond_those_A": 2.41, "Voronoi_volume_A3": 9.8, "Bader_charge_e": -0.78, "moment_muB": -0.0}, "atoms_between_sites": ["Al", "O"], "host_atoms_well_off_their_sites": 1, "over_the_lowest_form_eV": {"r²SCAN": 0.58}}], "main_hops": [{"hop": 1, "between_forms": ["B", "D"], "atoms_that_move_A": [["Al", 1.05]], "Al_at_the_top": {"height_A": 1.45, "neighbours_A": {"O": [1.7, 1.7, 1.7]}, "next_atom_beyond_those_A": 2.53, "Voronoi_volume_A3": 8.8, "Bader_charge_e": 2.55, "moment_muB": 0.0}, "top_over_its_two_ends_eV": {"r²SCAN": [0.44, 0.27]}, "top_over_the_lowest_form_eV": {"r²SCAN": 0.53}}, {"hop": 2, "between_forms": ["C", "B"], "atoms_that_move_A": [["O", 1.51]], "O_at_the_top": {"height_A": -0.35, "neighbours_A": {"Al": [1.75], "Rh": [1.86, 1.87]}, "next_atom_beyond_those_A": 2.35, "Voronoi_volume_A3": 9.4, "moment_muB": 0.0}, "top_over_its_two_ends_eV": {"r²SCAN": [0.78, 0.8]}, "top_over_the_lowest_form_eV": {"r²SCAN": 0.89}}, {"hop": 3, "between_forms": ["E", "E"], "atoms_that_move_A": [["Al", 1.11], ["Al", 1.11]], "Al_at_the_top": {"height_A": 0.97, "neighbours_A": {"O": [1.69, 1.72, 1.73]}, "next_atom_beyond_those_A": 2.57, "Voronoi_volume_A3": 9.1, "Bader_charge_e": 2.52, "moment_muB": 0.0}, "top_over_its_two_ends_eV": {"r²SCAN": [0.56, 0.56]}, "top_over_the_lowest_form_eV": {"r²SCAN": 1.14}}, {"hop": 4, "between_forms": ["E", "C"], "atoms_that_move_A": [["O", 1.44]], "O_at_the_top": {"height_A": -0.09, "neighbours_A": {"Rh": [1.87, 1.89]}, "next_atom_beyond_those_A": 2.11, "Voronoi_volume_A3": 9.5, "Bader_charge_e": -0.9, "moment_muB": 0.01}, "top_over_its_two_ends_eV": {"r²SCAN": [0.61, 1.08]}, "top_over_the_lowest_form_eV": {"r²SCAN": 1.19}}], "lowest_route_along_[-101]": {"hops_in_a_repeat": 7, "repeat_A": {"[-101]": 4.03, "[1-21]": 2.33}, "highest_hop": 4, "migration_barrier_eV": {"r²SCAN": 1.19, "PBEsol": 0.98, "RPBE": 0.97}}, "lowest_route_along_[1-21]": {"hops_in_a_repeat": 7, "repeat_A": {"[-101]": 4.03, "[1-21]": 2.33}, "highest_hop": 4, "migration_barrier_eV": {"r²SCAN": 1.19, "PBEsol": 0.98, "RPBE": 0.97}}}], "no_result": "These searches give no activation energy along the interface, since its energies there include the clean cell's own gain.", "notes_on_the_results": {"doubts": ["For O as an interstitial, at the interface: its lowest form also has Al of the clean cell over 0.7 Å from any site, as when the guest pushes an atom aside or takes its place, or the other material flexes. Its routes don't pass that form, so its barriers assume equilibrium between the forms, and leaving it may take more."]}, "run_times": ["search for forms and paths on the learned potential PET-MAD, 26 runs (108 to 165 atoms): 1 to 2,924 s each on 8 vCPUs (AMD EPYC, AMD EPYC 9755, Intel Xeon).", "search for forms and paths on the learned potential PET-MAD, 3 runs (164 to 165 atoms): 40 to 6,097 s each on 16 vCPUs (AMD EPYC, Intel Xeon, Intel Xeon 6975P-C).", "r²SCAN relaxations of forms, paths and saddles in the DFT code, 42 runs (164 to 165 atoms): 123 to 2,752 s each on 16 vCPUs (AMD EPYC, AMD EPYC 9755, Intel Xeon, Intel Xeon 6975P-C, Intel Xeon Platinum 8375C, Intel Xeon Platinum 8488C).", "force constants on the learned potential PET-MAD, from which DFT's optimiser starts (164 atoms): 71 s on 8 vCPUs (AMD EPYC 9755).", "r²SCAN relaxations of forms, paths and saddles in the DFT code (164 atoms): 16 s on one H100.", "r²SCAN single point, with a search for lower electronic states, in the DFT code, 10 runs (164 to 165 atoms): 105 to 139 s each on one H100.", "PBEsol stresses of the perfect crystal, for its lattice, in the DFT code (1 atoms): 6 s on 16 vCPUs (AMD EPYC).", "PBEsol single point, with a search for lower electronic states, in the DFT code, 5 runs (108 to 165 atoms): 22 to 31 s each on one H100.", "RPBE stresses of the perfect crystal, for its lattice, in the DFT code (1 atoms): 5 s on 16 vCPUs (AMD EPYC).", "RPBE single point, with a search for lower electronic states, in the DFT code, 5 runs (108 to 165 atoms): 24 to 53 s each on one H100.", "r²SCAN relaxations of forms, paths and saddles in the DFT code (165 atoms): 1,820 s on 32 vCPUs (AMD EPYC).", "r²SCAN single point, with a search for lower electronic states, in the DFT code, 2 runs (108 to 164 atoms): 37 to 96 s each on one H200.", "PBEsol single point, with a search for lower electronic states, in the DFT code (164 atoms): 34 s on one H200.", "RPBE single point, with a search for lower electronic states, in the DFT code (164 atoms): 40 s on one H200.", "r²SCAN relaxations of forms, paths and saddles in the DFT code, 4 runs (108 to 109 atoms): 280 to 502 s each on 8 vCPUs (AMD EPYC, AMD EPYC 9755, Intel Xeon).", "r²SCAN single point, with a search for lower electronic states, in the DFT code, 4 runs (108 to 109 atoms): 495 to 1,091 s each on 16 vCPUs (AMD EPYC, Intel Xeon, Intel Xeon 6975P-C).", "PBEsol single point, with a search for lower electronic states, in the DFT code, 3 runs (108 to 109 atoms): 155 to 272 s each on 16 vCPUs (AMD EPYC, Intel Xeon).", "RPBE single point, with a search for lower electronic states, in the DFT code, 3 runs (108 to 109 atoms): 250 to 737 s each on 16 vCPUs (AMD EPYC, AMD EPYC 9755, Intel Xeon)."]}